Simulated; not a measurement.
{"subject": "Diffusion of Cl along the Σ11 (113)[1-10] symmetric tilt boundary of Au (fcc)", "series": ["Solutes and the host's own atoms diffusing along the Σ11 (113)[1-10] symmetric tilt boundary of Au (fcc), in which the moving element changes", "Diffusion of Cl along grain boundaries of Au (fcc), in which the boundary changes", "Diffusion of Cl along the Σ11 (113)[1-10] symmetric tilt boundary of metals, in which the host changes"], "method": "Plane-wave PAW r²SCAN, at a cutoff of 420 eV, with no spin–orbit coupling, zero-point energy, tunnelling or entropy. The periodic cell has 110 sites and one defect, 8.7 Å from its images. Its size is fixed, as are the atoms at its second boundary, 13.8 Å away. The perfect crystal's cell has 108 sites, and meshes that are about as dense. A learned potential proposed the defect's forms and the hops between them, some of several atoms at once, within about 4.5 Å of the boundary. An optimiser of ours then relaxed on r²SCAN's forces the forms that might be lowest, and the forms and saddles of the lowest routes, aiming at 0.03 eV/Å, on 6 k-points and with a Gaussian smearing of 0.25 eV. Those runs had no spin. It passed by those of the host's hops that the potential, corrected by the case's DFT results, put about 0.3 eV or more under their route's top. Hops in which atoms pass from site to site in a ring round the cell were left out. Each relaxed hop was traced from end to end, in steps that move no atom by more than about 1 Å, so a short one may have no points but its ends and its top. No frequencies were calculated. Each energy is a single point on 29 k-points, with a search for lower electronic states, extrapolated from a smearing of 0.15 eV. There the program solves a few k-points and interpolates to the rest, and the search's trials take a coarser mesh. The other methods are such single points on r²SCAN's deciding structures, on 29 k-points, scaled to their own volume of Au: PBEsol (390 eV, lengths × 0.9893) and RPBE (390 eV, lengths × 1.0183). Lengths, charges and moments are r²SCAN's. A route is a chain of hops that carries Cl on without end, at least partly along the named direction, and its migration barrier is its highest point over that defect's lowest form. A guest and its vacancy or extra atom travel together, within about half the cell's width, so routes on which they part are left out. Each activation energy counts from the lowest state in its own cell, so where the boundary binds the mover it can have a higher one than the crystal and still carry more. An activation energy adds the cost of forming that defect from the lowest state of Cl in the same cell, with the host's atoms taken from or given to the perfect crystal.", "known_errors": "In random cases without a gap, a second search, twice as hard and on another potential, changed the easiest direction's value by 0.03 eV on average (2% of the mean value), and by over 0.1 eV in 4 of 32, and the other direction's by 0.02 eV on average (1% of the mean value), and by over 0.1 eV in 3 of 32. In tests, mostly of metals' grain boundaries, a new search in a cell of about twice the area changed the easiest direction's value by 0.15 eV on average (8% of the mean value), and by over 0.1 eV in 7 of 12, and the other direction's by 0.13 eV on average (6% of the mean value), and by over 0.1 eV in 3 of 11. One ordered boundary or interface at 0 K isn't a real one, which is more disordered and has many routes.", "lab_check": "This sort missed its lab check, of activation energies in metals. Differences between guests in one metal were off by 0.41 eV, or 148% of their measured size. Differences between metals' self-diffusion were off by 0.50 eV, or 54% of their measured size. Most guests' measurements are of the triple product, which includes segregation, and were compared with the route's top over the guest in the perfect crystal. The median of three of our higher-energy boundaries stood for a polycrystal. Each was taken in its easiest direction, though a real polycrystal needs the harder ones too.", "clean_boundary": {"method": "r²SCAN", "crystal": "fcc", "sigma": 11, "disorientation_deg": 50.48, "energy_J_m2": 0.129, "excess_volume_A": 0.14, "work_of_separation_J_m2": 2.0, "roomiest_hole_radius_A": 2.22, "roomiest_hole_radius_in_the_bulk_A": 2.06, "repeat_in_coincidence_cells": 1, "found_by": "A search of 3,383 trials on interatomic potentials, ranked by the learned PET-MAD, varied the grains' slide, the boundary's number of atoms and its repeat, at the crystal's composition. r²SCAN relaxed the lowest candidates, and this is the lowest of those that ended soundly, or the simplest that ties with it."}, "in_the_perfect_crystal": [{"defect": "Cl on a site", "searched": {"PET-MAD": {"starts": 5, "forms": 1}, "r²SCAN": {"forms": 1}}, "forms": [{"form": "A", "Cl": {"neighbours_A": {"Au": [2.97, 2.97, 2.97, 2.97, 2.97, 2.97, 2.97, 2.97, 2.97, 2.97, 2.98, 2.98]}, "next_atom_beyond_those_A": 4.09, "Voronoi_volume_A3": 18.6, "from_the_nearest_Au_site_A": 0.0, "Bader_charge_e": -0.44}, "over_the_lowest_form_eV": {"r²SCAN": 0.0}}], "lowest_form_over_the_lowest_state_of_Cl_here_eV": {"r²SCAN": 0.19, "PBEsol": 0.0, "RPBE": 0.27}}, {"defect": "Cl in place of Au, with one Au vacancy", "searched": {"PET-MAD": {"starts": 20, "forms": 5, "paths": 8}, "r²SCAN": {"forms": 2, "paths": 1}}, "forms": [{"form": "A", "Cl": {"neighbours_A": {"Au": [2.66, 2.67, 2.67, 2.67]}, "next_atom_beyond_those_A": 3.27, "Voronoi_volume_A3": 22.4, "from_the_nearest_Au_site_A": 1.44, "Bader_charge_e": -0.44}, "emptiest_Au_site_before_it_was_emptied": {"neighbours_A": {"Au": [2.92, 2.92, 2.92, 2.92, 2.92, 2.92, 2.92, 2.92, 2.92, 2.92, 2.92, 2.92]}, "next_atom_beyond_those_A": 4.12, "Voronoi_volume_A3": 17.5}, "nearest_atom_to_that_site_now_A": 1.47, "Cl_to_that_A": 1.47, "over_the_lowest_form_eV": {"r²SCAN": 0.0}}, {"form": "B", "Cl": {"neighbours_A": {"Au": [2.95, 2.96, 2.96, 2.96, 2.97, 2.97, 2.97, 2.98, 2.99, 2.99, 3.0, 3.01]}, "next_atom_beyond_those_A": 4.07, "Voronoi_volume_A3": 18.7, "from_the_nearest_Au_site_A": 0.02, "Bader_charge_e": -0.44}, "emptiest_Au_site_before_it_was_emptied": {"neighbours_A": {"Au": [2.92, 2.92, 2.92, 2.92, 2.92, 2.92, 2.92, 2.92, 2.92, 2.92, 2.92, 2.92]}, "next_atom_beyond_those_A": 4.12, "Voronoi_volume_A3": 17.5}, "nearest_atom_to_that_site_now_A": 2.79, "Cl_to_that_A": 5.03, "over_the_lowest_form_eV": {"r²SCAN": 0.6}}], "lowest_form_over_the_lowest_state_of_Cl_here_eV": {"r²SCAN": 0.0, "PBEsol": 0.0, "RPBE": 0.0}, "main_hops": [{"hop": 1, "between_forms": ["A", "B"], "atoms_that_move_A": [["Au", 2.72], ["Cl", 1.45]], "Cl_at_the_top": {"neighbours_A": {"Au": [2.66, 2.68, 2.85, 2.97, 3.01, 3.05, 3.07, 3.16, 3.17, 3.32]}, "next_atom_beyond_those_A": 3.37, "Voronoi_volume_A3": 19.7, "Bader_charge_e": -0.44}, "top_over_its_two_ends_eV": {"r²SCAN": [0.74, 0.14]}, "top_over_the_lowest_form_eV": {"r²SCAN": 0.74}}], "lowest_route_in_any_direction": {"hops_in_a_repeat": 4, "repeat_A": 2.91, "highest_hop": 1, "migration_barrier_eV": {"r²SCAN": 0.74, "PBEsol": 0.88, "RPBE": 0.68}}}, {"defect": "Cl as an interstitial, or on a site beside an interstitial Au atom", "not_calculated": "The learned potential put this defect's forms, and any routes that it found, over 1 eV above another's."}], "at_the_boundary": [{"defect": "Cl on a site", "searched": {"PET-MAD": {"starts": 20, "forms": 4}, "r²SCAN": {"forms": 3}}, "forms": [{"form": "A", "Cl": {"height_A": 0.99, "neighbours_A": {"Au": [2.54, 2.74, 2.96, 2.96, 3.03, 3.03, 3.19, 3.19, 3.22, 3.25, 3.25]}, "next_atom_beyond_those_A": 3.74, "Voronoi_volume_A3": 19.9, "from_the_nearest_Au_site_A": 0.5, "Bader_charge_e": -0.44}, "over_the_lowest_form_eV": {"r²SCAN": 0.0}}], "lowest_form_over_the_lowest_state_of_Cl_here_eV": {"r²SCAN": 0.22, "PBEsol": 0.1, "RPBE": 0.27}}, {"defect": "Cl in place of Au, with one Au vacancy", "searched": {"PET-MAD": {"starts": 89, "forms": 49, "paths": 183}, "r²SCAN": {"forms": 8, "paths": 8, "further_tops_looked_at": 12}}, "forms": [{"form": "A", "Cl": {"height_A": 0.0, "neighbours_A": {"Au": [2.65, 2.84, 2.84]}, "next_atom_beyond_those_A": 3.23, "Voronoi_volume_A3": 23.7, "from_the_nearest_Au_site_A": 1.37, "Bader_charge_e": -0.47}, "emptiest_Au_site_before_it_was_emptied": {"height_A": 1.37, "neighbours_A": {"Au": [2.74, 2.87, 2.88, 2.88, 2.9, 2.9, 2.92, 2.92, 2.96, 2.98, 2.98]}, "next_atom_beyond_those_A": 4.0, "Voronoi_volume_A3": 18.0}, "nearest_atom_to_that_site_now_A": 1.38, "Cl_to_that_A": 1.38, "over_the_lowest_form_eV": {"r²SCAN": 0.0}}, {"form": "B", "Cl": {"height_A": 0.55, "neighbours_A": {"Au": [2.54, 2.71, 2.73, 2.84, 3.07]}, "next_atom_beyond_those_A": 3.33, "Voronoi_volume_A3": 23.4, "from_the_nearest_Au_site_A": 1.38, "Bader_charge_e": -0.44}, "emptiest_Au_site_before_it_was_emptied": {"height_A": 1.37, "neighbours_A": {"Au": [2.74, 2.87, 2.88, 2.88, 2.9, 2.9, 2.92, 2.92, 2.96, 2.98, 2.98]}, "next_atom_beyond_those_A": 4.0, "Voronoi_volume_A3": 18.0}, "nearest_atom_to_that_site_now_A": 1.61, "Cl_to_that_A": 1.61, "over_the_lowest_form_eV": {"r²SCAN": 0.42}}, {"form": "C", "Cl": {"height_A": 0.55, "neighbours_A": {"Au": [2.5, 2.54, 2.59]}, "next_atom_beyond_those_A": 3.08, "Voronoi_volume_A3": 21.6, "from_the_nearest_Au_site_A": 1.32, "Bader_charge_e": -0.42}, "emptiest_Au_site_before_it_was_emptied": {"height_A": 1.37, "neighbours_A": {"Au": [2.74, 2.87, 2.88, 2.88, 2.9, 2.9, 2.92, 2.92, 2.96, 2.98, 2.98]}, "next_atom_beyond_those_A": 4.0, "Voronoi_volume_A3": 18.0}, "nearest_atom_to_that_site_now_A": 2.52, "Cl_to_that_A": 2.7, "over_the_lowest_form_eV": {"r²SCAN": 0.69}}, {"form": "D", "Cl": {"height_A": 0.08, "neighbours_A": {"Au": [2.7, 2.75, 2.95, 3.0, 3.03, 3.03, 3.05, 3.05, 3.29, 3.34, 3.34, 3.36]}, "next_atom_beyond_those_A": 3.81, "Voronoi_volume_A3": 20.2, "from_the_nearest_Au_site_A": 0.48, "Bader_charge_e": -0.44}, "emptiest_Au_site_before_it_was_emptied": {"height_A": 3.84, "neighbours_A": {"Au": [2.88, 2.9, 2.9, 2.9, 2.9, 2.91, 2.91, 2.92, 2.92, 2.95, 2.95, 2.95]}, "next_atom_beyond_those_A": 4.08, "Voronoi_volume_A3": 17.5}, "nearest_atom_to_that_site_now_A": 2.8, "Cl_to_that_A": 5.27, "over_the_lowest_form_eV": {"r²SCAN": 0.75}}], "lowest_form_over_the_lowest_state_of_Cl_here_eV": {"r²SCAN": 0.0, "PBEsol": 0.0, "RPBE": 0.0}, "main_hops": [{"hop": 1, "between_forms": ["C", "C"], "atoms_that_move_A": [["Cl", 1.4]], "Cl_at_the_top": {"height_A": 0.02, "neighbours_A": {"Au": [2.5, 2.5, 2.5]}, "next_atom_beyond_those_A": 3.13, "Voronoi_volume_A3": 22.8, "Bader_charge_e": -0.42}, "top_over_its_two_ends_eV": {"r²SCAN": [0.05, 0.05]}, "top_over_the_lowest_form_eV": {"r²SCAN": 0.74}}, {"hop": 2, "between_forms": ["A", "C"], "atoms_that_move_A": [["Au", 3.29], ["Cl", 1.18]], "Cl_at_the_top": {"height_A": 0.86, "neighbours_A": {"Au": [2.47, 2.85, 2.89, 2.95, 3.0, 3.16, 3.16, 3.17, 3.2, 3.22]}, "next_atom_beyond_those_A": 3.35, "Voronoi_volume_A3": 19.7, "Bader_charge_e": -0.44}, "top_over_its_two_ends_eV": {"r²SCAN": [0.83, 0.14]}, "top_over_the_lowest_form_eV": {"r²SCAN": 0.83}}, {"hop": 3, "between_forms": ["one that isn't listed", "one that isn't listed"], "atoms_that_move_A": [["Au", 3.38], ["Cl", 1.46]], "Cl_at_the_top": {"height_A": 1.66, "neighbours_A": {"Au": [2.46, 2.61, 2.77, 3.03, 3.1, 3.13]}, "next_atom_beyond_those_A": 3.38, "Voronoi_volume_A3": 22.3, "Bader_charge_e": -0.43}, "top_over_the_lowest_form_eV": {"r²SCAN": 0.99}}, {"hop": 4, "between_forms": ["D", "one that isn't listed"], "atoms_that_move_A": [["Au", 2.72], ["Cl", 1.16]], "Cl_at_the_top": {"height_A": 0.56, "neighbours_A": {"Au": [2.56, 2.77, 2.83, 3.03, 3.13, 3.22, 3.24, 3.3]}, "next_atom_beyond_those_A": 3.33, "Voronoi_volume_A3": 21.3, "Bader_charge_e": -0.44}, "top_over_the_lowest_form_eV": {"r²SCAN": 1.0}}, {"hop": 5, "between_forms": ["one that isn't listed", "B"], "atoms_that_move_A": [["Au", 2.89], ["Cl", 1.71]], "Cl_at_the_top": {"height_A": 0.99, "neighbours_A": {"Au": [2.55, 2.71, 2.88, 3.06, 3.07, 3.13, 3.15, 3.2]}, "next_atom_beyond_those_A": 3.32, "Voronoi_volume_A3": 20.8, "Bader_charge_e": -0.44}, "top_over_the_lowest_form_eV": {"r²SCAN": 1.03}}, {"hop": 6, "between_forms": ["D", "B"], "atoms_that_move_A": [["Au", 2.66], ["Cl", 1.76]], "Cl_at_the_top": {"height_A": 0.16, "neighbours_A": {"Au": [2.68, 2.86, 2.9, 2.97, 2.97, 3.1, 3.12, 3.19, 3.27, 3.3, 3.46, 3.47]}, "next_atom_beyond_those_A": 3.93, "Voronoi_volume_A3": 21.0, "Bader_charge_e": -0.45}, "top_over_its_two_ends_eV": {"r²SCAN": [0.32, 0.65]}, "top_over_the_lowest_form_eV": {"r²SCAN": 1.07}}], "lowest_route_along_[1-10]": {"hops_in_a_repeat": 3, "repeat_A": {"[1-10]": 2.92, "[33-2]": 0.0}, "highest_hop": 2, "migration_barrier_eV": {"r²SCAN": 0.83, "PBEsol": 0.89, "RPBE": 0.72}}, "lowest_route_along_[33-2]": {"hops_in_a_repeat": 8, "repeat_A": {"[1-10]": 1.46, "[33-2]": 4.84}, "highest_hop": 6, "migration_barrier_eV": {"r²SCAN": 1.07, "PBEsol": 1.25, "RPBE": 0.91}}}, {"defect": "Cl as an interstitial, or on a site beside an interstitial Au atom", "searched": {"PET-MAD": {"starts": 122, "forms": 44, "paths": 813}, "r²SCAN": {"forms": 9, "paths": 9, "further_tops_looked_at": 124}}, "forms": [{"form": "A", "Cl": {"height_A": 0.0, "neighbours_A": {"Au": [2.56, 2.57, 2.66, 2.66, 2.92, 2.93]}, "next_atom_beyond_those_A": 3.4, "Voronoi_volume_A3": 19.0, "from_the_nearest_Au_site_A": 1.06, "Bader_charge_e": -0.42}, "Au_atom_farthest_off_a_site": {"height_A": 0.01, "neighbours_A": {"Cl": [2.56], "Au": [2.59, 2.66, 2.66, 2.77, 2.77, 2.77, 2.78]}, "next_atom_beyond_those_A": 3.63, "Voronoi_volume_A3": 16.4, "from_the_nearest_Au_site_A": 1.56}, "Cl_to_that_A": 2.56, "host_atoms_well_off_their_sites": 1, "over_the_lowest_form_eV": {"r²SCAN": 0.0}}, {"form": "B", "Cl": {"height_A": 0.0, "neighbours_A": {"Au": [2.47, 2.52, 2.52, 2.52, 2.52]}, "next_atom_beyond_those_A": 3.39, "Voronoi_volume_A3": 17.4, "from_the_nearest_Au_site_A": 1.72, "Bader_charge_e": -0.38}, "over_the_lowest_form_eV": {"r²SCAN": 0.05}}, {"form": "C", "Cl": {"height_A": 1.79, "neighbours_A": {"Au": [2.46, 2.47, 2.56, 2.56]}, "next_atom_beyond_those_A": 3.17, "Voronoi_volume_A3": 18.7, "from_the_nearest_Au_site_A": 1.18, "Bader_charge_e": -0.4}, "Au_atom_farthest_off_a_site": {"height_A": 0.51, "neighbours_A": {"Cl": [2.46], "Au": [2.63, 2.66, 2.74, 2.74, 2.75, 2.78, 2.91]}, "next_atom_beyond_those_A": 3.46, "Voronoi_volume_A3": 16.5, "from_the_nearest_Au_site_A": 1.51}, "Cl_to_that_A": 2.46, "host_atoms_well_off_their_sites": 1, "over_the_lowest_form_eV": {"r²SCAN": 0.1}}, {"form": "D", "Cl": {"height_A": 0.51, "neighbours_A": {"Au": [2.46, 2.48, 2.58, 2.6, 2.92]}, "next_atom_beyond_those_A": 3.32, "Voronoi_volume_A3": 19.2, "from_the_nearest_Au_site_A": 1.55, "Bader_charge_e": -0.4}, "host_atoms_well_off_their_sites": 2, "over_the_lowest_form_eV": {"r²SCAN": 0.18}}, {"form": "E", "Cl": {"height_A": 0.02, "neighbours_A": {"Au": [2.42, 2.43, 2.62, 2.63, 2.94, 2.97]}, "next_atom_beyond_those_A": 3.52, "Voronoi_volume_A3": 18.6, "from_the_nearest_Au_site_A": 1.35, "Bader_charge_e": -0.4}, "host_atoms_well_off_their_sites": 1, "over_the_lowest_form_eV": {"r²SCAN": 0.21}}, {"form": "F", "Cl": {"height_A": 0.22, "neighbours_A": {"Au": [2.41, 2.49, 2.61, 2.79, 2.8, 2.95, 2.97]}, "next_atom_beyond_those_A": 3.11, "Voronoi_volume_A3": 17.5, "from_the_nearest_Au_site_A": 1.43, "Bader_charge_e": -0.41}, "host_atoms_well_off_their_sites": 1, "over_the_lowest_form_eV": {"r²SCAN": 0.23}}], "lowest_form_over_the_lowest_state_of_Cl_here_eV": {"r²SCAN": 1.65, "PBEsol": 1.71, "RPBE": 1.5}, "main_hops": [{"hop": 1, "between_forms": ["A", "A"], "atoms_that_move_A": [["Au", 2.31], ["Cl", 1.99], ["Au", 0.83], ["Au", 0.83]], "Cl_at_the_top": {"height_A": 0.04, "neighbours_A": {"Au": [2.49, 2.56, 2.58, 2.79, 2.91, 2.93, 3.11, 3.16]}, "next_atom_beyond_those_A": 3.5, "Voronoi_volume_A3": 18.6, "Bader_charge_e": -0.43}, "top_over_its_two_ends_eV": {"r²SCAN": [0.11, 0.11]}, "top_over_the_lowest_form_eV": {"r²SCAN": 0.11}}, {"hop": 2, "between_forms": ["E", "A"], "atoms_that_move_A": [["Au", 0.86]], "Au_at_the_top": {"height_A": 0.02, "neighbours_A": {"Cl": [2.43], "Au": [2.56, 2.76, 2.76, 2.82, 2.83, 3.0, 3.02]}, "next_atom_beyond_those_A": 3.4, "Voronoi_volume_A3": 17.4, "Bader_charge_e": 0.08}, "top": "Its higher end, as no barrier was found between the two.", "top_over_its_two_ends_eV": {"r²SCAN": [0.0, 0.21]}, "top_over_the_lowest_form_eV": {"r²SCAN": 0.21}}, {"hop": 3, "between_forms": ["E", "D"], "atoms_that_move_A": [["Au", 0.66]], "Au_at_the_top": {"height_A": 0.01, "neighbours_A": {"Au": [2.56, 2.58, 2.92, 2.92, 2.93, 2.94, 2.98, 3.0, 3.02, 3.04, 3.19, 3.2]}, "next_atom_beyond_those_A": 3.75, "Voronoi_volume_A3": 17.7, "Bader_charge_e": 0.01}, "top": "Its higher end, as no barrier was found between the two.", "top_over_its_two_ends_eV": {"r²SCAN": [0.0, 0.03]}, "top_over_the_lowest_form_eV": {"r²SCAN": 0.21}}, {"hop": 4, "between_forms": ["E", "D"], "atoms_that_move_A": [["Au", 0.6]], "Au_at_the_top": {"height_A": 1.48, "neighbours_A": {"Cl": [2.63], "Au": [2.72, 2.73, 2.87, 2.9, 2.91, 2.93, 2.94, 2.96, 3.2, 3.38]}, "next_atom_beyond_those_A": 3.8, "Voronoi_volume_A3": 18.1, "Bader_charge_e": 0.06}, "top_over_its_two_ends_eV": {"r²SCAN": [0.0, 0.04]}, "top_over_the_lowest_form_eV": {"r²SCAN": 0.22}}, {"hop": 5, "between_forms": ["F", "one that isn't listed"], "atoms_that_move_A": [["Cl", 1.18]], "Cl_at_the_top": {"height_A": 0.42, "neighbours_A": {"Au": [2.41, 2.46, 2.65, 2.7, 2.91, 2.97]}, "next_atom_beyond_those_A": 3.11, "Voronoi_volume_A3": 17.7, "Bader_charge_e": -0.41}, "top_over_the_lowest_form_eV": {"r²SCAN": 0.23}}, {"hop": 6, "between_forms": ["B", "one that isn't listed"], "atoms_that_move_A": [["Cl", 2.64], ["Au", 1.11], ["Au", 0.93]], "Cl_at_the_top": {"height_A": 0.02, "neighbours_A": {"Au": [2.44, 2.45, 2.64, 2.65, 2.69]}, "next_atom_beyond_those_A": 3.09, "Voronoi_volume_A3": 16.9, "Bader_charge_e": -0.41}, "top_over_the_lowest_form_eV": {"r²SCAN": 0.31}}, {"hop": 7, "between_forms": ["A", "F"], "atoms_that_move_A": [["Au", 2.12], ["Cl", 1.53]], "Cl_at_the_top": {"height_A": 0.51, "neighbours_A": {"Au": [2.41, 2.49, 2.5]}, "next_atom_beyond_those_A": 2.9, "Voronoi_volume_A3": 18.0, "Bader_charge_e": -0.4}, "top_over_its_two_ends_eV": {"r²SCAN": [0.33, 0.1]}, "top_over_the_lowest_form_eV": {"r²SCAN": 0.33}}], "lowest_route_along_[1-10]": {"hops_in_a_repeat": 5, "repeat_A": {"[1-10]": 2.92, "[33-2]": 0.0}, "highest_hop": 4, "migration_barrier_eV": {"r²SCAN": 0.22, "PBEsol": 0.37, "RPBE": 0.18}}, "lowest_route_along_[33-2]": {"hops_in_a_repeat": 4, "repeat_A": {"[1-10]": 1.46, "[33-2]": 4.84}, "highest_hop": 7, "migration_barrier_eV": {"r²SCAN": 0.33, "PBEsol": 0.47, "RPBE": 0.29}}}], "result": {"in the perfect crystal": {"carried_in_r²SCAN_by": "Cl in place of Au, with one Au vacancy", "activation_energy_eV": {"r²SCAN": 0.74, "PBEsol": 0.88, "RPBE": 0.68}}, "along [1-10]": {"carried_in_r²SCAN_by": "Cl in place of Au, with one Au vacancy", "activation_energy_eV": {"r²SCAN": 0.83, "PBEsol": 0.89, "RPBE": 0.72}}, "along [33-2]": {"carried_in_r²SCAN_by": "Cl in place of Au, with one Au vacancy", "activation_energy_eV": {"r²SCAN": 1.07, "PBEsol": 1.25, "RPBE": 0.91}}, "segregation_energy_eV_negative_if_bound": {"r²SCAN": -0.39, "PBEsol": -0.46, "RPBE": -0.33}, "easiest_top_over_the_lowest_state_in_the_perfect_crystal_eV": {"r²SCAN": 0.44, "PBEsol": 0.43, "RPBE": 0.39}, "easiest_direction_less_the_perfect_crystal_eV": {"r²SCAN": 0.09, "PBEsol": 0.01, "RPBE": 0.04}, "agreement": "In r²SCAN the activation energy is higher along the boundary. In PBEsol and RPBE the difference is within 0.05 eV of zero. They span 0.08 eV, or 89% of the largest.", "with_the_segregation_energy_counted": {"about": "That difference plus the segregation energy is the change in the activation energy of the flux of Cl, while it's dilute and in equilibrium with the perfect crystal. A strongly bound one soon fills its sites, and then gains less.", "easiest_direction_less_the_perfect_crystal_eV": {"r²SCAN": -0.3, "PBEsol": -0.45, "RPBE": -0.29}, "agreement": "The methods agree on the sign. In r²SCAN, PBEsol and RPBE that flux has a lower activation energy along the boundary. They span 0.16 eV, or 36% of the largest."}, "log10_rates": {"about": "The common logarithm of (kT/h) exp(−E/kT), per second, with that activation energy as E. The prefactor is assumed, and entropies and correlation are left out, so it may be off by a few powers of ten.", "at_100_C": {"easiest direction": {"r²SCAN": 1.7, "PBEsol": 0.9, "RPBE": 3.2, "spread": 2.3}, "perfect crystal": {"r²SCAN": 2.9, "PBEsol": 1.0, "RPBE": 3.7, "spread": 2.7}}, "at_400_C": {"easiest direction": {"r²SCAN": 6.9, "PBEsol": 6.5, "RPBE": 7.8, "spread": 1.3}, "perfect crystal": {"r²SCAN": 7.6, "PBEsol": 6.6, "RPBE": 8.1, "spread": 1.5}}}}, "structures": {"of": "Cl in place of Au, with one Au vacancy, at the boundary, relaxed in r²SCAN", "cell_A": [[7.2911, 4.8364, 0.0], [-7.2911, 4.8364, 0.0], [0.0, 0.0, 27.6438]], "boundary_at_z_A": 13.82, "symbols": "Au Au Au Au Au Au Au Au Au Au Au Au Au Au Au Au Au Au Au Au Au Au Au Au Au Au Au Au Au Au Au Au Au Au Au Au Au Au Au Au Au Au Au Au Au Au Au Au Au Au Au Au Au Au Au Au Au Au Au Au Au Au Au Au Au Au Au Au Au Au Au Au Au Au Au Au Au Au Au Au Au Au Au Au Au Au Au Au Au Au Au Au Au Au Au Au Au Au Au Au Au Au Au Au Au Au Au Au Cl", "lowest_form_A": [[-2.19, 7.29, 0.0], [-3.65, 5.07, 1.37], [-3.65, 5.07, 26.27], [0.73, 7.29, 0.0], [-0.73, 5.07, 1.37], [-0.73, 5.07, 26.27], [2.19, 2.45, 0.0], [0.73, 0.24, 1.37], [0.73, 0.24, 26.27], [3.65, 7.29, 0.0], [2.19, 5.07, 1.37], [2.19, 5.07, 26.27], [6.56, 7.29, 0.0], [5.1, 5.07, 1.37], [5.1, 5.07, 26.27], [-0.73, 7.7, 2.52], [-2.19, 5.51, 3.85], [-2.18, 8.14, 5.05], [-3.65, 5.94, 6.33], [-0.73, 8.57, 7.56], [-2.18, 6.4, 8.84], [-2.15, 9.02, 10.09], [-3.64, 6.84, 11.32], [-2.22, 7.11, 13.83], [-3.64, 6.82, 16.33], [-2.15, 9.01, 17.56], [-2.18, 6.39, 18.82], [-0.73, 8.56, 20.08], [-3.65, 5.94, 21.32], [-2.18, 8.13, 22.6], [-2.19, 5.51, 23.8], [-0.73, 7.7, 25.12], [2.19, 7.7, 2.52], [0.73, 5.51, 3.85], [0.73, 8.14, 5.05], [-0.73, 5.95, 6.34], [2.18, 8.57, 7.53], [0.72, 6.4, 8.84], [0.69, 9.02, 10.09], [-0.73, 6.86, 11.36], [2.2, 9.45, 12.46], [0.76, 7.11, 13.83], [2.19, 9.44, 15.2], [-0.73, 6.85, 16.29], [0.69, 9.01, 17.56], [0.73, 6.39, 18.82], [2.18, 8.56, 20.12], [-0.73, 5.94, 21.32], [0.72, 8.13, 22.6], [0.73, 5.51, 23.8], [2.18, 7.7, 25.12], [3.65, 2.87, 2.52], [2.19, 0.67, 3.85], [2.18, 3.3, 5.03], [0.72, 1.1, 6.33], [3.65, 3.74, 7.53], [2.18, 1.55, 8.82], [2.21, 4.19, 9.98], [0.71, 1.94, 11.34], [3.63, 4.61, 12.46], [2.18, 2.38, 13.83], [3.64, 4.6, 15.2], [0.71, 1.93, 16.32], [2.21, 4.18, 17.67], [2.17, 1.54, 18.84], [3.65, 3.73, 20.12], [0.72, 1.1, 21.32], [2.18, 3.29, 22.61], [2.19, 0.67, 23.8], [3.65, 2.86, 25.12], [5.11, 7.7, 2.52], [3.64, 5.51, 3.85], [3.65, 8.13, 5.04], [2.19, 5.94, 6.33], [5.11, 8.57, 7.53], [3.66, 6.38, 8.82], [3.62, 9.02, 9.98], [2.18, 6.84, 11.32], [5.11, 9.43, 12.44], [3.65, 7.22, 13.83], [5.11, 9.42, 15.22], [2.18, 6.82, 16.33], [3.62, 9.02, 17.67], [3.66, 6.37, 18.84], [5.11, 8.57, 20.12], [2.19, 5.94, 21.32], [3.65, 8.13, 22.61], [3.65, 5.51, 23.8], [5.11, 7.7, 25.13], [8.02, 7.7, 2.52], [6.56, 5.51, 3.84], [6.56, 8.14, 5.04], [5.11, 5.94, 6.33], [8.02, 8.57, 7.53], [6.56, 6.35, 8.84], [6.56, 8.99, 9.99], [5.12, 6.78, 11.34], [8.01, 9.43, 12.44], [6.56, 7.34, 13.84], [8.01, 9.42, 15.22], [5.12, 6.77, 16.32], [6.56, 8.98, 17.66], [6.56, 6.34, 18.82], [8.02, 8.57, 20.12], [5.11, 5.94, 21.32], [6.56, 8.13, 22.6], [6.56, 5.51, 23.8], [8.02, 7.7, 25.13], [-0.73, 9.53, 13.82]], "top_of_the_easiest_route_A": [[-2.19, 7.29, 0.0], [-3.65, 5.07, 1.37], [-3.65, 5.07, 26.27], [0.73, 7.29, 0.0], [-0.73, 5.07, 1.37], [-0.73, 5.07, 26.27], [2.19, 2.45, 0.0], [0.73, 0.24, 1.37], [0.73, 0.24, 26.27], [3.65, 7.29, 0.0], [2.19, 5.07, 1.37], [2.19, 5.07, 26.27], [6.56, 7.29, 0.0], [5.1, 5.07, 1.37], [5.1, 5.07, 26.27], [-0.74, 7.7, 2.52], [-2.2, 5.51, 3.85], [-2.21, 8.13, 5.04], [-3.68, 5.93, 6.32], [-0.77, 8.56, 7.56], [-2.25, 6.37, 8.82], [-2.25, 8.99, 10.03], [-3.71, 6.8, 11.35], [-2.3, 7.0, 13.87], [-3.65, 6.74, 16.35], [-2.07, 8.99, 17.56], [-2.14, 6.38, 18.82], [-0.7, 8.55, 20.12], [-3.6, 5.93, 21.33], [-2.16, 8.13, 22.61], [-2.17, 5.51, 23.81], [-0.72, 7.7, 25.13], [2.18, 7.7, 2.52], [0.71, 5.51, 3.85], [0.7, 8.13, 5.05], [-0.77, 5.94, 6.33], [2.14, 8.57, 7.53], [0.67, 6.39, 8.82], [0.65, 9.01, 10.1], [-0.81, 6.81, 11.32], [2.16, 9.43, 12.68], [0.78, 7.07, 13.83], [-0.09, 9.35, 15.24], [-0.71, 6.77, 16.28], [0.85, 8.97, 17.7], [0.78, 6.35, 18.82], [2.23, 8.54, 20.13], [-0.7, 5.93, 21.32], [0.75, 8.12, 22.61], [0.75, 5.51, 23.8], [2.19, 7.7, 25.13], [3.64, 2.87, 2.52], [2.17, 0.67, 3.84], [2.15, 3.29, 5.02], [0.69, 1.1, 6.32], [3.6, 3.72, 7.5], [2.12, 1.53, 8.82], [2.15, 4.17, 9.96], [0.7, 1.93, 11.35], [3.46, 4.62, 12.43], [2.14, 2.32, 13.87], [3.67, 4.54, 15.19], [0.8, 2.0, 16.39], [2.26, 4.16, 17.67], [2.24, 1.53, 18.87], [3.7, 3.73, 20.11], [0.76, 1.09, 21.33], [2.21, 3.29, 22.6], [2.2, 0.67, 23.8], [3.66, 2.86, 25.13], [5.09, 7.7, 2.52], [3.63, 5.51, 3.84], [3.62, 8.13, 5.03], [2.15, 5.94, 6.32], [5.06, 8.56, 7.53], [3.6, 6.38, 8.8], [3.54, 9.02, 10.01], [2.11, 6.88, 11.33], [5.04, 9.39, 12.44], [3.65, 7.21, 13.85], [5.02, 9.36, 15.24], [2.24, 6.87, 16.31], [3.67, 8.99, 17.64], [3.71, 6.36, 18.81], [5.14, 8.56, 20.13], [2.22, 5.92, 21.32], [3.67, 8.13, 22.61], [3.66, 5.5, 23.8], [5.11, 7.7, 25.12], [8.01, 7.7, 2.52], [6.54, 5.5, 3.84], [6.53, 8.13, 5.03], [5.08, 5.94, 6.32], [7.97, 8.56, 7.52], [6.52, 6.33, 8.83], [6.51, 8.96, 9.97], [5.03, 6.82, 11.26], [7.94, 9.43, 12.41], [6.58, 7.41, 13.86], [8.09, 9.43, 15.23], [5.18, 6.7, 16.28], [6.57, 8.99, 17.66], [6.6, 6.35, 18.84], [8.06, 8.56, 20.12], [5.13, 5.93, 21.32], [6.59, 8.13, 22.62], [6.58, 5.51, 23.81], [8.03, 7.7, 25.13], [-1.03, 9.51, 12.96]]}, "run_times": ["search for forms and paths on the learned potential PET-MAD, 28 runs (107 to 111 atoms): 2 to 1,846 s each on 8 vCPUs (AMD EPYC, Intel Xeon).", "search for forms and paths on the learned potential PET-MAD, 2 runs (109 to 111 atoms): 791 to 4,791 s each on 16 vCPUs (AMD EPYC).", "force constants on the learned potential PET-MAD, from which DFT's optimiser starts, 18 runs (109 to 111 atoms): 24 to 214 s each on 8 vCPUs (AMD EPYC, Intel Xeon).", "r²SCAN relaxations of forms, paths and saddles in the DFT code, 31 runs (109 to 111 atoms): 9 to 175 s each on one H100.", "r²SCAN single point, with a search for lower electronic states, in the DFT code, 27 runs (107 to 111 atoms): 32 to 40 s each on one H100.", "PBEsol stresses of the perfect crystal, for its lattice, in the DFT code (1 atoms): 5 s on 16 vCPUs (AMD EPYC).", "PBEsol single point, with a search for lower electronic states, in the DFT code, 14 runs (107 to 111 atoms): 19 to 26 s each on one H100.", "RPBE stresses of the perfect crystal, for its lattice, in the DFT code (1 atoms): 8 s on 16 vCPUs (AMD EPYC).", "RPBE single point, with a search for lower electronic states, in the DFT code, 14 runs (107 to 111 atoms): 13 to 24 s each on one H100.", "PBEsol single point, with a search for lower electronic states, in the DFT code, 2 runs (108 to 110 atoms): 136 to 215 s each on 16 vCPUs (AMD EPYC).", "RPBE single point, with a search for lower electronic states, in the DFT code, 2 runs (108 to 110 atoms): 125 to 681 s each on 16 vCPUs (AMD EPYC, Intel Xeon Platinum 8488C).", "r²SCAN relaxations of forms, paths and saddles in the DFT code, 4 runs (107 to 108 atoms): 181 to 487 s each on 8 vCPUs (AMD EPYC 9755).", "r²SCAN single point, with a search for lower electronic states, in the DFT code (108 atoms): 30 s on one H200."]}